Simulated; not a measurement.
{"formula": "CaMo13P9", "space_group": "P-6m2", "property": "plasma frequency and Fermi velocity", "method": {"name": "r²SCAN", "program": "The DFT code and BoltzTraP2 26.3.1", "known_error": "In our tests on 28 metals, its plasma frequencies missed the measured ones by 13% in the median and were mostly too high, most of all in the magnets Fe and FeSn, at 1.7 and 2.6 times the measured."}, "notes": ["BoltzTraP2 interpolated the bands from 77 irreducible k-points. The sums over the Fermi surface are at 300 K, without spin–orbit coupling. The plasma frequency is Drude's, unscreened. All electrons are taken to have one mean free path λ, which isn't calculated. Correlations that make electrons heavier are left out."], "values": {"plasma_frequency_eV": 2.25, "rms_fermi_velocity_1e5_m_per_s": 2.25, "resistivity_times_mean_free_path_1e-16_ohm_m2": 26.0, "lowest_plasma_frequency_eV": 1.88, "highest_plasma_frequency_eV": 2.84, "resistivity_times_mean_free_path_along_best_axis_1e-16_ohm_m2": 16.9, "resistivity_times_mean_free_path_along_worst_axis_1e-16_ohm_m2": 35.5}, "structure": {"cell": {"a": 10.844, "c": 3.308}, "sites": [["Ca", "1a", 0, 0, 0], ["Mo", "1c", "1/3", "2/3", 0], ["Mo", "3k", 0.5737, 0.4263, 0.5], ["Mo", "3k", 0.8566, 0.1434, 0.5], ["Mo", "6l", 0.0546, 0.3843, 0], ["P", "3j", 0.7679, 0.2321, 0], ["P", "3k", 0.1259, 0.8741, 0.5], ["P", "3k", 0.4301, 0.5699, 0.5]], "relaxed_in": "r²SCAN", "starting_structure": "a guess, made by putting other elements into another crystal's structure, and relaxing or resizing it with learned potentials"}, "ground_state": {"method": "r²SCAN", "program": "dft", "energy_above_hull_meV_per_atom": 20, "magnetic_order": "none"}, "notes_on_the_results": {"notes": ["The plasma frequency is 1.88 eV in the ab plane and 2.84 along c, with a root mean square of 2.25. On their own k-mesh, these sums have 0.56 states per eV and atom at the Fermi level.", "The resistivity times λ is 35.5 × 10⁻¹⁶ Ω m² in the ab plane and 16.9 along c, with a harmonic mean of 26.0."]}, "run_times": {"this_property": ["r²SCAN single point with band energies, 3 runs (23 atoms, 192 k-points): from 14 s (bands at 40 k-points) to 86 s (bands at 320 k-points) on 16 vCPUs (AMD EPYC), summing to 2.0 min.", "BoltzTraP2, band interpolation and Boltzmann transport, 2 runs (23 atoms, 12 bands): 3 s (40 irreducible k-points) and 3 s (77 irreducible k-points) on 4 vCPUs (AMD EPYC).", "Together these used 33 vCPU-minutes."]}}